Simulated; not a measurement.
{"formula": "CrV3S6", "space_group": "P6_322", "property": "plasma frequency and Fermi velocity", "method": {"name": "r²SCAN", "program": "The DFT code and BoltzTraP2 26.3.1", "known_error": "In our tests on 28 metals, its plasma frequencies missed the measured ones by 13% in the median and were mostly too high, most of all in the magnets Fe and FeSn, at 1.7 and 2.6 times the measured."}, "notes": ["BoltzTraP2 interpolated the bands from 336 irreducible k-points. The sums over the Fermi surface are at 300 K, without spin–orbit coupling. The plasma frequency is Drude's, unscreened. All electrons are taken to have one mean free path λ, which isn't calculated. Correlations that make electrons heavier are left out.", "These are the figures of the magnetic order that is given, and can change much with that order.", "The remaining notes are on the crystal's structure and ground state.", "r²SCAN can give a metal moments that are too large, or that the real one lacks, and can choose the wrong order."], "caution": "Some of these results are doubtful; see the notes after them.", "values": {"plasma_frequency_eV": 0.55, "rms_fermi_velocity_1e5_m_per_s": 1.61, "resistivity_times_mean_free_path_1e-16_ohm_m2": 306, "lowest_plasma_frequency_eV": 0.49, "highest_plasma_frequency_eV": 0.58, "resistivity_times_mean_free_path_along_best_axis_1e-16_ohm_m2": 283, "resistivity_times_mean_free_path_along_worst_axis_1e-16_ohm_m2": 365, "spin_polarisation_of_current_percent": 1}, "structure": {"cell": {"a": 5.613, "c": 11.938}, "sites": [["Cr", "2c", "1/3", "2/3", 0.25], ["V", "2a", 0, 0, 0], ["V", "4f", "1/3", "2/3", 0.5024], ["S", "12i", 0.004, 0.3372, 0.1228]], "relaxed_in": "r²SCAN", "starting_structure": "a guess, made by putting other elements into another crystal's structure, and relaxing or resizing it with learned potentials"}, "ground_state": {"method": "r²SCAN", "program": "dft", "energy_above_hull_meV_per_atom": 58, "magnetic_order": "ferrimagnetic"}, "notes_on_the_results": {"notes": ["The plasma frequency is 0.58 eV in the ab plane and 0.49 along c, with a root mean square of 0.55.", "The resistivity times λ is 283 × 10⁻¹⁶ Ω m² in the ab plane and 365 along c, with a harmonic mean of 306.", "The mean plasma frequency is 0.39 eV for the majority spin and 0.39 eV for the minority spin, which add in squares. In these sums the two spins have 0.06 and 0.02 states per eV and atom, with root-mean-square velocities of 1.30 and 2.36 × 10⁵ m/s. With one relaxation time, the current's spin polarisation is 1%, in favour of the majority spin.", "In this method it has few carriers, whose number rests on a slight overlap of the bands, so these figures are only rough.", "The remaining notes are on the crystal's structure and ground state.", "The ground state's bands, in r²SCAN, touch or overlap only slightly, and that functional can close a real gap."]}, "run_times": {"this_property": ["r²SCAN single point with band energies, 7 runs (20 atoms, 405 k-points, spin-polarised): from 54 s (bands at 336 k-points) to 6.1 min (bands at 320 k-points) on 16 vCPUs, summing to 21 min.", "BoltzTraP2, band interpolation and Boltzmann transport, 4 runs (20 atoms, 17 bands): from 3 s (36 irreducible k-points) to 5 s (336 irreducible k-points) on 4 vCPUs (Intel Xeon), summing to 15 s.", "Together these used 5.6 vCPU-hours."]}}